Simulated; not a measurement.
{"series": "Adsorption of ZrCl4 on hexagonal La₂O₃(0001)", "what_changes": "how the surface is ended", "about": "These values are gathered from the members' own records, and the series may have further members that aren't given here. A pair of members is compared in the methods that have both. The methods disagree on it if two put it in opposite orders, each by more than any stated margin, and it's otherwise too close to tell if one is within that margin. Signs are counted likewise. A percentage is null where the mean size is within the margin. Agreement between methods doesn't show that they're right.", "quantities": [{"quantity": "adsorption energy, in eV", "methods_and_checks": ["Plane-wave PAW DFT, with one adsorbate in a periodic slab's cell. A learned potential proposed the poses, r²SCAN+rVV10 relaxed the best, and the other functionals took its lowest structure, which they relaxed again on metals and left as it was elsewhere, so another form may be lower in them. Each value is for the lowest structure found in which the adsorbate stays whole, counted from the clean slab and the free adsorbate, and is negative for binding. A member that reacted in every start, or in effect in its lowest structure, is missing. Reactions weren't searched for and no barrier was calculated, so a member with no remark on a lower product may be only metastable too. Members can also differ in their cell, as each one's coverage shows, and unlike surfaces in their slab's thickness and in how fully they're ended."], "members": [{"member": "bare hexagonal La₂O₃(0001)", "note": "0.8 per nm²; Zr bonded to the surface's O at 1.89 Å; its class is unchecked against measurements", "r²SCAN+rVV10": -2.88, "rev-vdW-DF2": -2.43, "RPBE-D3": -2.19, "HSE06-D3": -3.39, "ωB97M-V": -2.99}, {"member": "fluorinated hexagonal La₂O₃(0001), with 15.0 F per nm²", "note": "0.8 per nm²; Zr bonded to the surface's F at 2.00 Å, with 3 La–F bonds of the slab opened; counted from a metastable form of the clean slab; its class is unchecked against measurements", "r²SCAN+rVV10": -2.08, "rev-vdW-DF2": -1.52, "RPBE-D3": -1.1, "HSE06-D3": -2.09, "ωB97M-V": -2.24}, {"member": "hydroxylated hexagonal La₂O₃(0001), with 10.0 OH per nm²", "note": "0.8 per nm²; Zr bonded to the surface's O at 1.97 Å, hydrogen-bonded, with 2 La–O and 1 O–H bonds of the slab opened; counted from a metastable form of the clean slab; its class is unchecked against measurements", "r²SCAN+rVV10": -3.88, "rev-vdW-DF2": -3.43, "RPBE-D3": -3.2, "HSE06-D3": -4.26, "ωB97M-V": -4.01}], "agreement": {"margin": 0.05, "all methods": {"on_each_member's_sign": {"agree": 3, "disagree": 0}, "on_each_pair's_order": {"agree": 3, "disagree": 0}}, "rev-vdW-DF2 against r²SCAN+rVV10": {"on_each_member's_sign": {"agree": 3, "disagree": 0}, "on_each_pair's_order": {"agree": 3, "disagree": 0}, "mean_difference": 0.487, "mean_absolute_difference_as_percent_of_the_mean_size": 16.5, "mean_absolute_difference_in_changes_between_members_as_percent_of_their_mean_size": 6.1}, "RPBE-D3 against r²SCAN+rVV10": {"on_each_member's_sign": {"agree": 3, "disagree": 0}, "on_each_pair's_order": {"agree": 3, "disagree": 0}, "mean_difference": 0.783, "mean_absolute_difference_as_percent_of_the_mean_size": 26.6, "mean_absolute_difference_in_changes_between_members_as_percent_of_their_mean_size": 16.7}, "HSE06-D3 against r²SCAN+rVV10": {"on_each_member's_sign": {"agree": 3, "disagree": 0}, "on_each_pair's_order": {"agree": 3, "disagree": 0}, "mean_difference": -0.3, "mean_absolute_difference_as_percent_of_the_mean_size": 10.2, "mean_absolute_difference_in_changes_between_members_as_percent_of_their_mean_size": 27.8}, "ωB97M-V against r²SCAN+rVV10": {"on_each_member's_sign": {"agree": 3, "disagree": 0}, "on_each_pair's_order": {"agree": 3, "disagree": 0}, "mean_difference": -0.133, "mean_absolute_difference_as_percent_of_the_mean_size": 4.5, "mean_absolute_difference_in_changes_between_members_as_percent_of_their_mean_size": 2.8}}}]}